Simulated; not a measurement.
{"material": "amorphous Si₇₆Ta₁₉Ti₅ oxide", "family": "silicate, aluminate and oxynitride glasses", "design": {"Al": 0, "Mg": 0, "Sr": 0, "La": 0, "Y": 0, "Sc": 0, "Ta": 19, "Ti": 5, "nitrogen": 0}, "nominal_atomic_percent": {"Si": 24.56, "Ta": 6.14, "Ti": 1.62, "O": 67.69}, "method": "One small cell of this glass, which a learned potential quenched from the melt. r²SCAN in the DFT code relaxed the atoms without spin, in a cell whose volume the potential had set, and HSE06 was run on the result. A gap lies between a cell's highest filled and lowest empty levels at Γ, so tail and defect states count. The formation energy is from the elements' crystals and O₂ and N₂ molecules, with no correction. The quench is many orders of magnitude faster than any real melt's, and the glass has no hydrogen or pores, so a deposited film may be denser or lighter. This composition may crystallise or unmix when it is really melted.", "check_against_measurements": "None of these values has been checked against measurements.", "atoms_in_the_cell": {"O": 55, "Si": 19, "Ta": 6, "Ti": 1}, "shows_crystalline_order": false, "formation_energy_ev_per_atom": -2.908, "r2scan_gap_ev": 4.224, "hse06_gap_ev": 5.447, "relaxation": {"converged": true, "steps": 10, "energy_change_ev": -0.139, "largest_force_left_ev_per_angstrom": 0.031}, "structure_from_the_learned_potential": {"cubic_cell_side_angstrom": 10.834, "positions_angstrom": {"O": [[4.421, 2.972, 7.973], [7.046, 5.224, 3.432], [5.869, 8.832, 4.38], [7.463, 10.69, 3.524], [6.8, 5.624, 8.308], [7.577, 1.933, 10.426], [7.077, 2.955, 7.883], [10.017, 10.511, 0.362], [4.368, 9.651, 10.25], [7.27, 10.329, 0.17], [6.195, 8.347, 8.897], [10.168, 0.582, 3.844], [3.978, 2.139, 0.285], [5.561, 9.691, 1.93], [9.399, 4.642, 4.083], [2.525, 2.434, 2.258], [8.79, 4.609, 6.901], [3.348, 7.975, 4.543], [8.488, 3.658, 1.635], [1.384, 1.022, 0.364], [1.879, 6.591, 0.021], [1.028, 0.267, 6.618], [4.602, 4.632, 3.257], [3.263, 10.592, 7.946], [8.353, 4.237, 9.77], [8.882, 8.182, 0.066], [6.029, 0.418, 8.634], [8.568, 10.516, 9.056], [6.784, 6.692, 0.4], [1.959, 2.077, 8.237], [9.437, 10.213, 5.892], [2.541, 4.464, 6.954], [6.844, 0.996, 5.995], [4.869, 2.058, 3.037], [3.532, 4.854, 0.938], [1.52, 7.315, 2.616], [1.268, 9.088, 0.554], [5.341, 6.408, 5.177], [0.932, 10.504, 9.124], [2.378, 3.384, 4.646], [0.824, 8.569, 4.77], [8.935, 2.449, 5.351], [3.581, 8.132, 1.339], [1.651, 5.987, 4.922], [4.221, 1.561, 5.7], [6.163, 3.818, 0.673], [0.224, 3.995, 5.932], [2.518, 4.325, 9.468], [2.076, 0.354, 4.19], [4.746, 8.64, 6.74], [3.317, 10.766, 1.596], [5.907, 3.872, 5.46], [4.26, 6.312, 9.661], [8.952, 6.168, 1.877], [7.648, 8.294, 2.437]], "Si": [[7.282, 0.531, 9.701], [1.699, 4.51, 5.589], [0.713, 10.459, 10.726], [2.785, 1.359, 1.054], [7.815, 4.36, 8.201], [8.048, 7.337, 1.201], [5.711, 5.069, 4.337], [7.691, 3.421, 0.209], [8.485, 4.878, 2.757], [2.01, 7.768, 1.136], [4.253, 9.57, 1.04], [6.627, 9.373, 3.069], [9.504, 3.946, 5.569], [4.816, 7.962, 5.244], [3.03, 5.527, 10.401], [1.864, 7.426, 4.203], [2.871, 3.43, 8.172], [1.808, 0.475, 8.015], [8.749, 9.76, 10.545]], "Ta": [[0.444, 10.417, 4.978], [3.251, 1.829, 4.078], [5.711, 2.426, 6.631], [4.894, 9.711, 8.404], [4.588, 3.465, 1.654], [8.448, 0.637, 4.96]], "Ti": [[6.025, 6.699, 9.554]]}}, "structure_relaxed_by_dft": {"cubic_cell_side_angstrom": 10.834, "positions_angstrom": {"O": [[4.42, 2.997, 7.966], [7.01, 5.24, 3.384], [5.868, 8.806, 4.328], [7.499, 10.665, 3.536], [6.771, 5.648, 8.304], [7.643, 1.929, 10.402], [7.071, 2.999, 7.855], [10.065, 10.443, 0.368], [4.341, 9.76, 10.254], [7.341, 10.327, 0.199], [6.116, 8.333, 8.993], [10.166, 0.618, 3.89], [3.994, 2.09, 0.292], [5.557, 9.764, 1.92], [9.346, 4.643, 4.097], [2.518, 2.438, 2.238], [8.776, 4.663, 6.916], [3.341, 8.012, 4.59], [8.475, 3.668, 1.633], [1.39, 1.01, 0.329], [1.891, 6.562, 0.025], [1.024, 0.259, 6.64], [4.57, 4.611, 3.26], [3.304, 10.608, 7.934], [8.324, 4.279, 9.78], [8.885, 8.14, 0.026], [6.092, 0.378, 8.665], [8.62, 10.489, 9.073], [6.794, 6.65, 0.406], [1.968, 2.057, 8.239], [9.415, 10.249, 5.916], [2.518, 4.45, 6.948], [6.797, 1.003, 5.987], [4.826, 2.027, 3.045], [3.519, 4.795, 0.944], [1.597, 7.294, 2.61], [1.34, 9.06, 0.543], [5.322, 6.411, 5.17], [0.984, 10.45, 9.119], [2.306, 3.426, 4.607], [0.799, 8.597, 4.692], [8.924, 2.459, 5.414], [3.641, 8.125, 1.297], [1.646, 6.025, 4.95], [4.169, 1.644, 5.685], [6.157, 3.755, 0.666], [0.188, 4.031, 5.944], [2.478, 4.282, 9.471], [2.057, 0.362, 4.193], [4.833, 8.688, 6.721], [3.271, 10.755, 1.626], [5.933, 3.888, 5.426], [4.241, 6.237, 9.674], [8.965, 6.173, 1.888], [7.641, 8.303, 2.389]], "Si": [[7.35, 0.506, 9.724], [1.663, 4.538, 5.59], [0.763, 10.421, 10.722], [2.77, 1.353, 1.055], [7.795, 4.398, 8.204], [8.057, 7.315, 1.182], [5.683, 5.086, 4.305], [7.7, 3.42, 0.201], [8.464, 4.891, 2.757], [2.073, 7.741, 1.126], [4.245, 9.603, 1.044], [6.634, 9.388, 3.035], [9.464, 3.967, 5.589], [4.834, 7.976, 5.246], [3.012, 5.469, 10.414], [1.873, 7.447, 4.204], [2.865, 3.416, 8.16], [1.832, 0.459, 8.02], [8.79, 9.722, 10.548]], "Ta": [[0.444, 10.437, 4.988], [3.198, 1.871, 4.089], [5.707, 2.463, 6.604], [4.921, 9.717, 8.424], [4.581, 3.415, 1.657], [8.437, 0.647, 4.976]], "Ti": [[5.995, 6.654, 9.594]]}}, "run_times": ["a learned potential's quench at 7 K/ps in LAMMPS, 4 melts to a run, 4 runs (399 to 400 atoms): 2,515 to 4,075 s each on 4 vCPUs (AMD EPYC, Intel Xeon).", "a learned potential's quench of 6 small cells in LAMMPS (80 atoms): 189 s on 4 vCPUs (AMD EPYC).", "r²SCAN relaxation, 6 runs (77 to 81 atoms): 26 to 129 s each on 16 vCPUs (AMD EPYC, Intel Xeon).", "r²SCAN single point, 6 runs (77 to 81 atoms): 8 to 14 s each on 16 vCPUs (Intel Xeon).", "HSE06 single point, 6 runs (77 to 81 atoms): 19 to 45 s each on 16 vCPUs (Intel Xeon)."]}